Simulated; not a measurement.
{"formula": "Pd3ScS4", "space_group": "Pm-3n", "property": "Bader charges", "method": {"name": "r²SCAN, with Bader's analysis of the density", "program": "our DFT code", "known_error": "In our tests on over 100 crystals, our DFT code's and VASP's mean charges of an element differed by 0.01 e in the median, and by about 0.3 e at most, in perchlorates, where our DFT code's match a calculation with all the electrons."}, "notes": ["A Bader charge is not an oxidation state: in a salt it's usually smaller, and in an alloy it also counts how the atoms share the space.", "Our own script averages the atoms' charges, and gives any maximum of the density on a bond between two like atoms of a non-metal or metalloid to those atoms.", "Electrons between the atoms, as in an electride, count as an atom's unless the density has a maximum there."], "structure": {"cell": {"a": 6.594}, "sites": [["Pd", "6c", 0.25, 0, 0.5], ["Sc", "2a", 0, 0, 0], ["S", "8e", 0.25, 0.25, 0.25]], "relaxed_in": "r²SCAN", "starting_structure": "a guess, made by putting other elements into another crystal's structure, and relaxing or resizing it with learned potentials"}, "values": {"mean_charges_e": {"Pd": 0.31, "Sc": 1.89, "S": -0.71}, "mean_basin_volumes_Å3": {"Pd": 17.6, "Sc": 11.5, "S": 19.8}}, "ground_state": {"method": "r²SCAN", "program": "our DFT code", "energy_above_hull_meV_per_atom": 113, "magnetic_order": "none"}, "run_times": {"this_property": ["Our DFT code, r²SCAN single point with Bader charges (16 atoms, 500 k-points): 26 s on 4 vCPUs (AMD EPYC)."]}}